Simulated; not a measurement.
{"reaction": "TaBr4Cl + HCl → TaBr3Cl2 + HBr", "what": "Protolysis in the gas: the Cl of HCl takes the place of Br on Ta, and that leaves with its H.", "about": "One reaction of two uncharged molecules in the gas. The first is a precursor for atomic layer or chemical vapour deposition, a fragment of one or the product of its earlier exchanges, and the other a co-reactant, etchant, by-product or radical that it may meet. Such reactions run where doses overlap, and are only analogues of those on a surface. The reaction was listed by rule, so the same pair may react faster in another way, and its molecules may never have been made. Each is taken as a monomer, though some, such as BH3 and many of Al's, dimerise. Formulas show which atoms are joined, and no multiple bonds.", "method": {"program": "PySCF 2.15.1, in Gaussian basis sets with density fitting. Elements beyond Kr have scalar-relativistic core potentials, and lighter ones no relativity.", "search": "The learned potential OrbMol-v2 searched each molecule's shapes, conformers and spins. It sought the path from random guesses with the bonds half made, and by drawing the free molecules together, and followed each saddle down on both sides. Isomers of one complex are taken to interconvert freely.", "structures": "The lowest few forms of each molecule and the lowest path's saddles were relaxed in ωB97X-D3(BJ), in def2-TZVP with def2-SVP on C and H. So were that path's intermediates, and the reactants' complex and the deepest one where the potential binds them by over 34 kJ/mol, in one whole spin. That functional also gave the harmonic vibrations (by finite differences), the dipoles, the Mayer bond orders and the Hirshfeld charges, whose free atoms are spherical, spin-restricted Hartree–Fock ones.", "energies": "Single points on those structures in def2-TZVPD, with no counterpoise correction. ωB97M-V is the main method, and each molecule has the spin that is lowest in it. Open shells are unrestricted, and so is a singlet saddle, pair's complex or molecule with a partly filled d shell, where ωB97X-D3(BJ) finds that lower. Those states were tested for stability only in that functional, from which the others start. The d⁰ molecules of Cr, Ru and Os were tested too, unless a doubt says otherwise, but are taken as open shells only where all four functionals prefer that by 8 kJ/mol or more, since exact exchange favours it. Other singlet molecules are restricted and untested. r²SCAN has no exact exchange, and usually puts barriers too low. Spin–orbit coupling is left out, but for the levels of free O, OH and halogen atoms, which are from separate first-order PBE0 runs in our DFT code.", "CCSD(T)": "On restricted Hartree–Fock orbitals with a frozen core, in def2-TZVPP, plus MP2's change on going to def2-QZVPP. It isn't extrapolated to a complete basis. Transition metals' outer s and p shells, and the d shells of Ga to Br and In to I, are correlated in these valence bases with no counterpoise correction, which overbinds their saddles and complexes (by up to 26 kJ/mol, or 39%, in a few tests in MP2).", "thermal_terms": "Ideal gases at 1 bar, of rigid rotors with unscaled harmonic vibrations, each in one conformer. The entropy of modes under about 100 cm⁻¹ is damped by Grimme's formula. All the methods share these terms.", "rates": "Transition-state theory from the free reactants over each saddle, with Eckart's tunnelling. That is in series with their meeting, as hard spheres 5 Å across, and with the products' parting, by detailed balance with such a meeting (or for a single product, with its falling apart at kT/h). They're forward rates, in the limit of high pressure, with any complex in a steady state. An error of 10 kJ/mol changes one eightfold at 300 °C. The shared entropies' error can be tenfold too, and isn't in the spread."}, "known_errors": ["Against measurements on small molecules, ωB97M-V missed three of our five marks. Its reaction enthalpies are off by 7 kJ/mol on average (8%) in 27 cases with no transition metal, which passed, and by 20 (24%) in 14 with one, which missed. Its 16 rates of abstraction are off threefold on average, which passed. Its 12 other rates are off twentyfold, and their changes between like cases by 106%, which missed. The worst are its only two of transition metals: Ti(NMe2)4 with NH3 is ten million times too slow, for no known reason, and Fe(CO)4 with H2, which changes spin, 20,000 times too fast. Its 20 activation energies are off by 7 kJ/mol (42%), which missed. In that order CCSD(T), which lacks that Ti case, is off by 6%, 16%, elevenfold, eightfold and 21%. Four more cases have no calculated rate. Nearly all the rates are of silanes and germanes, and none is of Mo, W, Ru, Rh or Ir, nor of an exchange between centres, a silylation, an addition to an oxo or a transfer of O.", "In 47 random cases with a rate, most of them small, a separate search from other random starts gave one over ten times higher in 1 (2%), by 300,000 times, and over ten times lower in 2.", "DFT refines only the potential's lowest saddle for a stage, unless that fails. "], "molecules": {"TaBr4Cl": {"spin": "singlet", "reacting_bonds": ["Ta–Br 2.41 Å, order 1.23"], "charges_e": ["Ta +0.50"], "dipole_D": 0.05, "symmetry_number": 3}, "HCl": {"spin": "singlet", "reacting_bonds": ["H–Cl 1.28 Å, order 0.99"], "dipole_D": 1.26, "symmetry_number": 1}, "TaBr3Cl2": {"spin": "singlet", "reacting_bonds": ["Ta–Cl 2.31 Å, order 1.17"], "charges_e": ["Ta +0.52"], "dipole_D": 0.01, "symmetry_number": 6}, "HBr": {"spin": "singlet", "reacting_bonds": ["H–Br 1.42 Å, order 0.99"], "dipole_D": 0.95, "symmetry_number": 1}}, "reaction_enthalpy_at_298_K_kJ_mol": {"ωB97M-V": -5.2, "PW6B95-D3(BJ)": -1.8, "PBE0-D3(BJ)": -1.8, "r²SCAN-D4": -4.9, "CCSD(T)": -0.7, "range": "4.5 kJ/mol, of values near zero", "signs": "too near zero to tell"}, "of_which_zero_point_kJ_mol": -0.6, "reaction_entropy_at_298_K_J_mol_K": -3.0, "ωB97M-V_reaction_free_energy_at_1_bar_kJ_mol": {"100 °C": -4.2, "200 °C": -4.1, "300 °C": -4.0, "400 °C": -4.0}, "paths": [{"whole_spin": "singlet", "tries": 192, "path": "The lowest found. A lower one may exist.", "stages": [{"saddle_between": "the reactants' complex and the products' complex, by descents in DFT", "imaginary_mode_cm-1": "554i", "enthalpy_over_the_free_reactants_at_298_K_kJ_mol": {"ωB97M-V": 16.5, "PW6B95-D3(BJ)": 12.0, "PBE0-D3(BJ)": 5.0, "r²SCAN-D4": 2.2, "CCSD(T)": 13.8, "range": "14.3 kJ/mol, 144% of their mean size", "signs": "agree"}, "of_which_zero_point_kJ_mol": -3.5, "entropy_at_298_K_J_mol_K": -142.8, "parting": ["Ta–Br 2.73 Å, order 0.58", "H–Cl 1.59 Å, order 0.40"], "forming": ["Ta–Cl 2.54 Å, order 0.65", "H–Br 1.66 Å, order 0.50"], "charge_on_the_first_reactants_atoms_e": 0.0, "structure_Å": "Ta 0.00 0.00 0.00; Br 2.34 -0.43 -0.30; Br -0.63 1.09 -2.05; Br -2.56 0.18 0.92; Br 0.35 2.11 1.20; Cl -0.66 -2.08 -0.73; Cl -0.04 -1.06 2.31; H -1.51 -0.56 1.97"}]}], "rates": {"°C": [100, 200, 300, 400], "log10_rate_constant_cm3_per_molecule_and_s": {"ωB97M-V": [-16.1, -15.5, -15.0, -14.7], "PW6B95-D3(BJ)": [-15.5, -15.0, -14.6, -14.3], "PBE0-D3(BJ)": [-14.5, -14.2, -14.0, -13.8], "r²SCAN-D4": [-14.1, -13.9, -13.7, -13.5], "CCSD(T)": [-15.7, -15.2, -14.8, -14.4], "range": [2.0, 1.6, 1.3, 1.2]}, "ωB97M-V_log10_chance_per_collision": [-6.7, -6.1, -5.7, -5.4], "ωB97M-V_limited_at_300_°C_by": "a saddle", "ωB97M-V_tunnelling_factor_at_the_highest_saddle": [1.2, 1.1, 1.1, 1.1]}, "run_times": ["search over shapes, conformers and spins, with the learned potential OrbMol-v2, 4 runs (2 to 6 atoms): 10 to 24 s each on 4 vCPUs (AMD EPYC).", "ωB97X-D3(BJ) relaxations and vibrations, and single points in four functionals, in PySCF, 2 runs (6 atoms): 1,187 to 1,462 s each on 8 vCPUs (AMD EPYC, Intel Xeon).", "ωB97X-D3(BJ) relaxations and vibrations, and single points in four functionals, in PySCF, 2 runs (2 atoms): 8 to 10 s each on 4 vCPUs (AMD EPYC).", "search for a reaction's path, with the learned potential OrbMol-v2, 2 runs (8 atoms): 154 to 191 s each on 16 vCPUs (AMD EPYC, Intel Xeon).", "ωB97X-D3(BJ) saddle search and vibrations, and single points in four functionals, in PySCF (8 atoms): 3,127 s on 16 vCPUs (AMD EPYC).", "CCSD(T) in a triple-zeta basis, and MP2 in that and a quadruple-zeta one, in PySCF (8 atoms): 9,314 s on 32 vCPUs (Intel Xeon).", "CCSD(T) in a triple-zeta basis, and MP2 in that and a quadruple-zeta one, in PySCF, 2 runs (6 atoms): 1,974 to 2,182 s each on 16 vCPUs (AMD EPYC).", "CCSD(T) in a triple-zeta basis, and MP2 in that and a quadruple-zeta one, in PySCF, 2 runs (2 atoms): 4 to 6 s each on 4 vCPUs (AMD EPYC)."]}